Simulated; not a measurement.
{"series": "Adsorption of ethyl compounds, EtX, on Si(100)-(2×1), with one NH₂ and one H on each dimer, and every NH₂ on the same side of the row", "what_changes": "the head group X", "about": "These values are gathered from the members' own records, and the series may have further members that aren't given here. A pair of members is compared in the methods that have both. The methods disagree on it if two put it in opposite orders, each by more than any stated margin, and it's otherwise too close to tell if one is within that margin. Signs are counted likewise. A percentage is null where the mean size is within the margin. Agreement between methods doesn't show that they're right.", "quantities": [{"quantity": "adsorption energy, in eV", "methods_and_checks": ["Plane-wave PAW DFT, with one adsorbate in a periodic slab's cell. A learned potential proposed the poses, r²SCAN+rVV10 relaxed the best, and the other functionals took its lowest structure, which they relaxed again on metals and left as it was elsewhere, so another form may be lower in them. Each value is for the lowest structure found in which the adsorbate stays whole, counted from the clean slab and the free adsorbate, and is negative for binding. A member that reacted in every start, or in effect in its lowest structure, is missing. Reactions weren't searched for and no barrier was calculated, so a member with no remark on a lower product may be only metastable too. Members can also differ in their cell, as each one's coverage shows, and unlike surfaces in their slab's thickness and in how fully they're ended."], "members": [{"member": "C2H6", "note": "0.8 per nm²; no bond to the surface; its class is unchecked against measurements", "r²SCAN+rVV10": -0.22, "rev-vdW-DF2": -0.21, "RPBE-D3": -0.23, "HSE06-D3": -0.25, "ωB97M-V": -0.25}, {"member": "EtOH", "note": "0.8 per nm²; hydrogen-bonded; its class is unchecked against measurements", "r²SCAN+rVV10": -0.64, "rev-vdW-DF2": -0.62, "RPBE-D3": -0.57, "HSE06-D3": -0.64, "ωB97M-V": -0.63}, {"member": "EtSH", "note": "0.8 per nm²; hydrogen-bonded; its class is unchecked against measurements", "r²SCAN+rVV10": -0.4, "rev-vdW-DF2": -0.38, "RPBE-D3": -0.38, "HSE06-D3": -0.46, "ωB97M-V": -0.43}], "agreement": {"margin": 0.05, "all methods": {"on_each_member's_sign": {"agree": 3, "disagree": 0}, "on_each_pair's_order": {"agree": 3, "disagree": 0}}, "rev-vdW-DF2 against r²SCAN+rVV10": {"on_each_member's_sign": {"agree": 3, "disagree": 0}, "on_each_pair's_order": {"agree": 3, "disagree": 0}, "mean_difference": 0.0167, "mean_absolute_difference_as_percent_of_the_mean_size": 4.0, "mean_absolute_difference_in_changes_between_members_as_percent_of_their_mean_size": 2.4}, "RPBE-D3 against r²SCAN+rVV10": {"on_each_member's_sign": {"agree": 3, "disagree": 0}, "on_each_pair's_order": {"agree": 3, "disagree": 0}, "mean_difference": 0.0267, "mean_absolute_difference_as_percent_of_the_mean_size": 7.9, "mean_absolute_difference_in_changes_between_members_as_percent_of_their_mean_size": 19.0}, "HSE06-D3 against r²SCAN+rVV10": {"on_each_member's_sign": {"agree": 3, "disagree": 0}, "on_each_pair's_order": {"agree": 3, "disagree": 0}, "mean_difference": -0.03, "mean_absolute_difference_as_percent_of_the_mean_size": 7.1, "mean_absolute_difference_in_changes_between_members_as_percent_of_their_mean_size": 14.3}, "ωB97M-V against r²SCAN+rVV10": {"on_each_member's_sign": {"agree": 3, "disagree": 0}, "on_each_pair's_order": {"agree": 3, "disagree": 0}, "mean_difference": -0.0167, "mean_absolute_difference_as_percent_of_the_mean_size": 5.6, "mean_absolute_difference_in_changes_between_members_as_percent_of_their_mean_size": 9.5}}}]}